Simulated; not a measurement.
{"material": "amorphous Ge₁₃Ga₈Te₄₁.₁Se₃₇.₉", "family": "chalcogenide glasses", "design": {"Ge": 13, "As": 0, "Sb": 0, "Si": 0, "Ga": 8, "chalcogens": {"Te": 52, "Se": 48}}, "nominal_atomic_percent": {"Ge": 13, "Ga": 8, "Te": 41.08, "Se": 37.92}, "method": "One small cell of this glass, which a learned potential quenched from the melt. r²SCAN-D3 in the DFT code relaxed the atoms without spin, in a cell whose volume the potential had set, and HSE06 was run on the result. A gap lies between a cell's highest filled and lowest empty levels at Γ. The gap without tail states leaves about four orbitals per hundred atoms out of each band. The formation energy is from the elements' crystals, with no correction. The quench is many orders of magnitude faster than any real melt's, and the glass has no hydrogen or pores, so a deposited film may be denser or lighter. This composition may crystallise or unmix when it is really melted. In tests r²SCAN-D3 lowered the potential's resting cells by 20 to 75 meV/atom, so the potential's structures are approximate.", "check_against_measurements": "None of these values has been checked against measurements.", "atoms_in_the_cell": {"Ga": 6, "Ge": 10, "Se": 30, "Te": 32}, "shows_crystalline_order": false, "formation_energy_ev_per_atom": -0.116, "r2scan_gap_ev": 0.801, "r2scan_gap_without_tail_states_ev": 1.32, "hse06_gap_ev": 1.137, "hse06_gap_without_tail_states_ev": 1.733, "relaxation": {"converged": true, "steps": 33, "energy_change_ev": -3.319, "largest_force_left_ev_per_angstrom": 0.036}, "structure_from_the_learned_potential": {"cubic_cell_side_angstrom": 13.728, "positions_angstrom": {"Ga": [[6.918, 11.762, 11.03], [2.88, 4.031, 12.408], [1.022, 6.681, 7.485], [3.957, 6.035, 1.354], [5.965, 5.917, 4.069], [6.665, 12.557, 7.569]], "Ge": [[9.733, 1.316, 9.627], [0.125, 6.671, 13.058], [8.886, 5.293, 2.017], [8.25, 2.231, 6.422], [6.198, 3.942, 13.447], [2.141, 6.718, 10.268], [12.617, 9.423, 6.82], [7.734, 1.326, 11.271], [9.14, 11.022, 5.276], [11.827, 9.424, 0.505]], "Se": [[4.982, 11.932, 0.738], [11.048, 2.707, 11.145], [5.693, 6.244, 13.457], [13.509, 3.487, 6.261], [9.361, 10.112, 3.083], [13.389, 7.949, 1.442], [6.686, 1.259, 7.89], [3.918, 5.203, 10.581], [1.039, 2.962, 11.268], [2.813, 8.01, 8.39], [11.052, 13.025, 9.377], [1.898, 8.114, 12.142], [13.158, 11.44, 5.661], [7.637, 7.102, 2.829], [0.086, 5.806, 9.541], [1.794, 5.109, 0.614], [12.721, 10.659, 12.4], [4.444, 4.454, 3.083], [13.599, 9.817, 8.959], [4.351, 2.513, 13.536], [10.399, 4.784, 3.815], [7.241, 3.67, 11.325], [8.216, 11.547, 9.041], [7.622, 3.314, 1.565], [6.843, 11.479, 5.429], [13.536, 7.598, 5.651], [5.728, 0.121, 11.045], [7.365, 4.508, 5.751], [10.041, 5.818, 13.701], [10.202, 2.716, 7.652]], "Te": [[8.655, 11.56, 12.993], [10.007, 9.143, 7.015], [5.913, 4.945, 7.826], [9.967, 6.002, 9.962], [8.575, 1.017, 4.18], [13.25, 0.372, 8.68], [0.279, 1.303, 4.963], [7.764, 7.677, 10.39], [1.762, 10.741, 4.827], [3.565, 8.509, 2.51], [8.587, 0.532, 0.007], [10.48, 13.242, 5.487], [4.153, 11.857, 8.058], [9.526, 8.322, 13.489], [11.423, 1.047, 12.999], [4.53, 7.86, 5.11], [11.378, 11.375, 2.194], [1.969, 12.77, 2.982], [4.558, 13.65, 3.415], [12.486, 4.267, 2.438], [1.022, 0.847, 12.635], [2.838, 0.413, 7.297], [5.192, 9.775, 11.117], [10.428, 6.191, 7.316], [4.188, 1.871, 5.323], [11.68, 9.255, 10.54], [5.943, 9.737, 1.619], [2.095, 4.486, 6.467], [6.442, 7.646, 7.937], [12.479, 1.532, 2.639], [1.216, 12.84, 10.488], [3.372, 11.268, 12.575]]}}, "structure_relaxed_by_dft": {"cubic_cell_side_angstrom": 13.728, "positions_angstrom": {"Ga": [[6.478, 11.557, 10.791], [3.052, 4.028, 12.172], [1.1, 6.78, 7.211], [4.1, 5.541, 1.487], [6.101, 5.147, 4.236], [6.27, 12.463, 7.267]], "Ge": [[9.89, 1.178, 9.837], [0.105, 6.412, 12.984], [8.983, 5.042, 2.033], [8.225, 2.196, 6.607], [6.417, 3.758, 13.389], [2.038, 6.956, 10.104], [12.755, 9.744, 6.927], [7.8, 1.179, 11.255], [8.93, 11.942, 4.811], [11.703, 9.279, 0.622]], "Se": [[5.126, 11.441, 1.409], [11.298, 2.528, 11.263], [5.876, 6.019, 13.666], [13.284, 3.79, 6.012], [9.081, 11.403, 2.47], [13.388, 7.798, 1.303], [6.665, 1.07, 7.926], [4.024, 5.69, 10.645], [1.186, 3.004, 11.01], [2.56, 8.369, 8.287], [11.137, 12.933, 9.24], [1.516, 8.165, 12.023], [0.222, 11.637, 6.028], [7.685, 6.639, 3.203], [0.27, 5.666, 9.21], [1.964, 4.979, 0.44], [12.433, 10.663, 12.483], [4.737, 3.743, 2.941], [13.36, 9.717, 9.232], [4.478, 2.427, 13.283], [10.67, 4.816, 3.686], [7.554, 3.55, 11.303], [7.41, 10.912, 8.68], [7.923, 2.98, 1.43], [6.577, 11.733, 5.01], [13.396, 7.905, 5.622], [5.737, 0.087, 10.957], [7.486, 4.504, 6.181], [9.932, 5.781, 13.714], [10.063, 2.742, 8.033]], "Te": [[8.59, 11.292, 12.417], [10.137, 9.729, 6.916], [5.611, 5.071, 8.179], [10.402, 7.076, 10.245], [9.215, 1.22, 4.37], [0.258, 0.241, 8.641], [13.685, 1.532, 5.074], [7.674, 7.706, 10.882], [1.053, 10.42, 3.893], [3.736, 7.853, 2.861], [8.741, 0.122, 13.513], [11.317, 13.533, 5.462], [3.696, 12.049, 7.584], [9.328, 8.241, 0.131], [11.836, 0.715, 12.898], [4.478, 6.841, 5.482], [11.644, 10.925, 2.652], [1.532, 12.816, 2.618], [3.99, 13.477, 3.744], [12.737, 4.446, 2.273], [1.104, 1.061, 12.611], [3.006, 0.922, 7.918], [4.668, 9.796, 11.403], [10.274, 7.02, 7.549], [3.441, 1.976, 5.218], [11.01, 10.341, 10.313], [6.02, 9.096, 1.865], [2.045, 5.067, 5.497], [6.47, 7.767, 8.459], [12.893, 1.762, 2.264], [1.563, 12.758, 10.745], [3.281, 11.101, 13.378]]}}, "run_times": ["a learned potential's quench at 0.5 K/ps in LAMMPS, 4 melts to a run, 4 runs (399 to 401 atoms): 4,072 to 4,261 s each on 4 vCPUs (Intel Xeon).", "a learned potential's quench of 6 small cells in LAMMPS (78 atoms): 204 s on 4 vCPUs (AMD EPYC).", "r²SCAN-D3 relaxation, 6 runs (77 to 81 atoms): 191 to 963 s each on 16 vCPUs (AMD EPYC, Intel Xeon).", "r²SCAN-D3 single point, 6 runs (77 to 81 atoms): 12 to 38 s each on 16 vCPUs (AMD EPYC, Intel Xeon).", "HSE06 single point, 6 runs (77 to 81 atoms): 38 to 59 s each on 16 vCPUs (AMD EPYC, Intel Xeon)."]}